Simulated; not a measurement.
{"formula": "Ra4LaIr3O12", "space_group": "C2/m", "property": "effective masses", "method": {"name": "r²SCAN without spin–orbit coupling or phonons, as the bare bands' conductivity masses, averaged over each edge's carriers at 300 K", "program": "The DFT code and BoltzTraP2 26.3.1"}, "notes": ["A carrier's mass is the harmonic mean over directions.", "The distance to the next band is the least at one k-point, among the states within 0.1 eV of the edge.", "Spin–orbit coupling on its heavy atoms can change the masses markedly.", "The moments are held in their order, which a real crystal may have lost at 300 K. Another order, even of nearly the same energy, can halve or double a heavy mass.", "Values are capped at 50 mₑ. A heavier mass is only rough, and the interpolation's noise can make it far too light.", "Coordinates of k are in the reciprocal axes of the conventional cell.", "The remaining notes are on the crystal's structure and ground state.", "Nearly all the compounds of Ra from which the hull is built are copies of like elements' compounds, so a missing competing phase is likelier than usual.", "The ground state's two gaps alone don't show whether spin–orbit coupling has inverted the bands.", "The magnetic orders were compared without spin–orbit coupling, which is strong on Ir, and can change which is lowest.", "r²SCAN can choose the wrong magnetic order, or give one to a crystal that really has none."], "caution": "Some of these results are doubtful; see the notes after them.", "structure": {"cell": {"a": 10.399, "b": 6.089, "c": 10.602, "beta": 109.31}, "sites": [["Ra", "4i", 0.1295, 0, 0.3904], ["Ra", "4i", 0.2843, 0, 0.8516], ["La", "2a", 0, 0, 0], ["Ir", "2d", 0, 0.5, 0.5], ["Ir", "4i", 0.4173, 0, 0.2475], ["O", "4i", 0.2286, 0, 0.1378], ["O", "4i", 0.3881, 0, 0.6243], ["O", "8j", 0.044, 0.2693, 0.863], ["O", "8j", 0.1133, 0.2648, 0.6243]], "relaxed_in": "r²SCAN", "starting_structure": "a guess, made by putting other elements into another crystal's structure, with its cell estimated from like compounds, by learned potentials and a fit to DFT's volumes"}, "values": {"electron_mass_mₑ": 2.6, "electron_masses_by_direction_mₑ": {"along a": 1.1, "along b": 4.2, "normal to the ab plane": "over 50"}, "electron_density_of_states_mass_mₑ": 5.6, "effective_density_of_conduction_states_at_300_K_per_cm3": 3.3e+20, "conduction_bottom_at": "near k = (0, 0.39, 0.48)", "distance_to_the_next_conduction_band_of_its_spin_eV": 0.61, "hole_mass_mₑ": 3.3, "hole_masses_by_direction_mₑ": {"along a": 1.7, "along b": 4.0, "normal to the ab plane": 16}, "hole_density_of_states_mass_mₑ": 6.6, "effective_density_of_valence_states_at_300_K_per_cm3": 4.3e+20, "valence_top_at": "near k = (0.01, 0.43, 0.02)", "distance_to_the_next_valence_band_of_its_spin_eV": 0.09}, "ground_state": {"method": "r²SCAN", "program": "dft", "energy_above_hull_meV_per_atom": 0, "magnetic_order": "antiferromagnetic"}, "notes_on_the_results": {"notes": ["Electrons, whose edge lies at a point near k = (0, 0.39, 0.48): 1.08 mₑ along a, 4.22 along b and 170 normal to the ab plane, with a harmonic mean of 2.56. Their density-of-states mass, with all bands and valleys, is 5.61 mₑ. At the edge's own wavevector, the next band of its spin lies 0.86 eV higher. Among the states within 0.1 eV of the edge, that vertical distance falls to about 0.61 eV.", "The valence band comes within 0.02 eV of its top at a point near k = (0, 0.39, 0.48) too.", "The gap of these bands, 0.13 eV, is well under HSE06's, 1.29, but HSE06 can overstate the gaps of such compounds, so either may be the nearer.", "The real crystal may be a metal, without these band edges.", "The remaining notes are on the crystal's structure and ground state.", "Against the structure on which the magnetic orders were first compared, the lowest one's relaxation strains the crystal by up to 1.0% and shifts atoms by up to 0.08 Å.", "Without a U, the gap in r²SCAN of a compound with moments on an open d shell can be several times too narrow."], "on_the_method": {"known_error": "We have no test on magnets or on bands as narrow as its holes', whose masses depend strongly on the functional, and whose real carriers often hop as small polarons."}}, "run_times": {"this_property": ["r²SCAN single point with band energies, 6 runs (20 atoms, 256 k-points, spin-polarised): from 1.7 min (bands at 57 k-points) to 14 min (bands at 267 k-points) on 16 vCPUs, summing to 36 min.", "BoltzTraP2, band interpolation and Boltzmann transport (20 atoms, 10 bands, 515 irreducible k-points): 7 s on 4 vCPUs (AMD EPYC).", "Together these used 9.7 vCPU-hours."]}}